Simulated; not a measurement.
{"series": "Selective deposition: each precursor on a layer of BuCHCH₂ [1-hexene] on bare Cu(111)", "what_changes": "the precursor", "about": "These values are gathered from the members' own records, and the series may have further members that aren't given here. A pair of members is compared in the methods that have both. The methods disagree on it if two put it in opposite orders, each by more than any stated margin, and it's otherwise too close to tell if one is within that margin. Signs are counted likewise. A percentage is null where the mean size is within the margin. Agreement between methods doesn't show that they're right.", "quantities": [{"quantity": "the whole precursor's adsorption energy on the full layer, in eV", "methods_and_checks": ["Plane-wave PAW DFT on slabs in the DFT code. Learned potentials proposed the structures, r²SCAN+rVV10 converged them, and any other method is a single point on those. Energies have no zero-point terms. Each member has the fastest of its searched reactions, by transition-state theory at 250 °C and 10 Pa, so the sort can change along the series. A product can fall back until its by-product leaves, or until a further step uses it up, which is assumed to take a second. An H atom that splits off an arriving molecule on a metal is assumed not to return. The layer is one packing in a small periodic cell, on an ideal slab, and a missing molecule repeats in every cell. A real layer has a range of gaps, and boundaries and dirt, and can spread aside to make room. A co-reactant can also change it, as by hydrolysing a silane's remaining ligands. So these numbers don't say whether a real film grows. No barrier in a layer has been checked against a measurement. Forty cases on layers were searched again, from another seed and with twice the effort. In r²SCAN+rVV10, 76 bound states moved by 0.06 eV on average (5% of the binding), and three were lower by 0.2 to 0.9 eV. 126 reactions' tops moved by 0.15 eV (13% of their mean distance from the gas's level): 12 were lower by 0.2 to 1.3 eV, and 14 higher by 0.2 to 1.0. So the fastest rate at 250 °C moved over a hundredfold on 17 of 75 faces. Both searches share their potentials and their rules for sites, and can miss the same path. These are calculated steps on ideal slabs, and no forecast of whether or where a film grows, even where the methods agree. A rule that we built on such steps called 22 of 50 published cases of selective deposition rightly (44%), where always saying “no selectivity” gets 25."], "members": [{"member": "HfCl₄ [hafnium tetrachloride]", "r²SCAN+rVV10": -0.63, "rev-vdW-DF2": -0.52, "optB88-vdW": -0.74}, {"member": "Ru(EtCp)₂ [bis(ethylcyclopentadienyl)ruthenium]", "r²SCAN+rVV10": -0.9, "rev-vdW-DF2": -0.77, "optB88-vdW": -1.1}, {"member": "Ru(tmm)(CO)₃ [tricarbonyl(trimethylenemethane)ruthenium]", "r²SCAN+rVV10": -0.75, "rev-vdW-DF2": -0.63, "optB88-vdW": -0.91}], "agreement": {"margin": 0.1, "all methods": {"on_each_member's_sign": {"agree": 3, "disagree": 0}, "on_each_pair's_order": {"agree": 3, "disagree": 0}}, "rev-vdW-DF2 against r²SCAN+rVV10": {"on_each_member's_sign": {"agree": 3, "disagree": 0}, "on_each_pair's_order": {"agree": 3, "disagree": 0}, "mean_difference": 0.12, "mean_absolute_difference_as_percent_of_the_mean_size": 15.8, "mean_absolute_difference_in_changes_between_members_as_percent_of_their_mean_size": 7.4}, "optB88-vdW against r²SCAN+rVV10": {"on_each_member's_sign": {"agree": 3, "disagree": 0}, "on_each_pair's_order": {"agree": 3, "disagree": 0}, "mean_difference": -0.157, "mean_absolute_difference_as_percent_of_the_mean_size": 20.6, "mean_absolute_difference_in_changes_between_members_as_percent_of_their_mean_size": 33.3}}}, {"quantity": "the energy of the fastest reaction's top on the full layer, from the reactants, in eV"}, {"quantity": "the whole precursor's adsorption energy on the layer with one molecule missing, in eV", "methods_and_checks": ["Plane-wave PAW DFT on slabs in the DFT code. Learned potentials proposed the structures, r²SCAN+rVV10 converged them, and any other method is a single point on those. Energies have no zero-point terms. Each member has the fastest of its searched reactions, by transition-state theory at 250 °C and 10 Pa, so the sort can change along the series. A product can fall back until its by-product leaves, or until a further step uses it up, which is assumed to take a second. An H atom that splits off an arriving molecule on a metal is assumed not to return. The layer is one packing in a small periodic cell, on an ideal slab, and a missing molecule repeats in every cell. A real layer has a range of gaps, and boundaries and dirt, and can spread aside to make room. A co-reactant can also change it, as by hydrolysing a silane's remaining ligands. So these numbers don't say whether a real film grows. No barrier in a layer has been checked against a measurement. Forty cases on layers were searched again, from another seed and with twice the effort. In r²SCAN+rVV10, 76 bound states moved by 0.06 eV on average (5% of the binding), and three were lower by 0.2 to 0.9 eV. 126 reactions' tops moved by 0.15 eV (13% of their mean distance from the gas's level): 12 were lower by 0.2 to 1.3 eV, and 14 higher by 0.2 to 1.0. So the fastest rate at 250 °C moved over a hundredfold on 17 of 75 faces. Both searches share their potentials and their rules for sites, and can miss the same path. These are calculated steps on ideal slabs, and no forecast of whether or where a film grows, even where the methods agree. A rule that we built on such steps called 22 of 50 published cases of selective deposition rightly (44%), where always saying “no selectivity” gets 25."], "members": [{"member": "HfCl₄ [hafnium tetrachloride]", "r²SCAN+rVV10": -1.59, "rev-vdW-DF2": -1.17, "optB88-vdW": -1.33}, {"member": "Ru(EtCp)₂ [bis(ethylcyclopentadienyl)ruthenium]", "r²SCAN+rVV10": -1.24, "rev-vdW-DF2": -1.04, "optB88-vdW": -1.41}, {"member": "Ru(tmm)(CO)₃ [tricarbonyl(trimethylenemethane)ruthenium]", "r²SCAN+rVV10": -1.08, "rev-vdW-DF2": -0.45, "optB88-vdW": -0.54}], "agreement": {"margin": 0.1, "all methods": {"on_each_member's_sign": {"agree": 3, "disagree": 0}, "on_each_pair's_order": {"agree": 2, "disagree": 0, "too_close_to_tell": 1}}, "rev-vdW-DF2 against r²SCAN+rVV10": {"on_each_member's_sign": {"agree": 3, "disagree": 0}, "on_each_pair's_order": {"agree": 3, "disagree": 0}, "mean_difference": 0.417, "mean_absolute_difference_as_percent_of_the_mean_size": 32.0, "mean_absolute_difference_in_changes_between_members_as_percent_of_their_mean_size": 84.3}, "optB88-vdW against r²SCAN+rVV10": {"on_each_member's_sign": {"agree": 3, "disagree": 0}, "on_each_pair's_order": {"agree": 2, "disagree": 0, "too_close_to_tell": 1}, "mean_difference": 0.21, "mean_absolute_difference_as_percent_of_the_mean_size": 24.8, "mean_absolute_difference_in_changes_between_members_as_percent_of_their_mean_size": 139.2}}}, {"quantity": "the energy of the fastest reaction's top on the layer with one molecule missing, from the reactants, in eV"}]}